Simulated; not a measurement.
{"subject": "Segregation of Ge to the Σ3 (112)[1-10] symmetric tilt boundary of W (bcc)", "series": ["Guests at the Σ3 (112)[1-10] symmetric tilt boundary of W (bcc), in which the guest changes", "Ge at the grain boundaries of W (bcc), in which the boundary changes", "Ge at the Σ3 (112)[1-10] symmetric tilt boundary of bcc metals, in which the host changes"], "method": "Plane-wave PAW r²SCAN, at a cutoff of 360 eV, with no spin–orbit coupling, zero-point energy or entropy. The periodic cell has 120 sites and one guest for every 0.74 nm² of the boundary, 9.0 Å from its images. Its size is fixed, and its second boundary, whose atoms are held, is 13.0 Å away. The learned potential PET-MAD proposed forms at the boundary from 18 starts. r²SCAN relaxed 3 of those forms, mostly the likeliest to be lowest. The perfect crystal, in a cell of 128 sites, was searched likewise. The starts had the guest both on sites and in holes, and an atom that it replaces goes to the perfect crystal. A guest beside a vacancy wasn't tried, and a large one may lie lower there. Relaxations ran to 0.015 eV/Å, looser than the program's default, on 6 k-points with a Gaussian smearing of 0.25 eV. Each energy is a single point on 30 k-points, at a smearing of 0.15 eV, with a search for lower electronic states, extrapolated to no smearing. In those the program solves a few k-points and interpolates to the rest, which isn't its default, and the search's trials take a coarser mesh. The other cells' meshes are about as dense. The other methods are such single points on r²SCAN's lowest structures, scaled to their own volume of W: PBEsol (330 eV, lengths × 0.9952) and RPBE (330 eV, lengths × 1.0091). Neighbours are an element's atoms up to 1.25 times as far as its nearest. A segregation energy is a form's energy less that of the guest's lowest form in the perfect crystal, so a negative one means that the boundary binds it. Whether the guest would dissolve or precipitate isn't tested.", "known_errors": "In our tests on 14 cases in metals, twice the area moved the lowest segregation energy by 0.04 eV on average (6% of the mean size, and at most 0.20 eV), and the change in the work of separation by 0.05 eV on average (5% of the mean size, and at most 0.39 eV). Harder searches on other potentials found a form over 0.05 eV lower, in the bulk or at the boundary, in none of 40 random cases, and on the faces in 1 of 40.", "lab_check": "This sort missed its lab check, of segregation energies in metals. Differences between guests' enthalpies in one metal were off by 0.43 eV, or 139% of their measured size. The median of three of our higher-energy boundaries stood for a polycrystal. Ours is the lowest site's energy at 0 K, while a measurement is made hot, and averages over many sites.", "clean_boundary": {"method": "r²SCAN", "crystal": "bcc", "sigma": 3, "disorientation_deg": 60.0, "energy_J_m2": 0.831, "excess_volume_A": 0.09, "work_of_separation_J_m2": 6.65, "roomiest_hole_radius_A": 1.97, "roomiest_hole_radius_in_the_bulk_A": 1.77, "repeat_in_coincidence_cells": 1, "found_by": "A search of 3,727 trials on interatomic potentials, ranked by the learned PET-MAD, varied the grains' slide, the boundary's number of atoms and its repeat, at the crystal's composition. r²SCAN relaxed the lowest candidates, and this is the lowest of those that ended soundly, or the simplest that ties with it."}, "in_the_perfect_crystal": [{"form": "in place of W", "r²SCAN": {"site_without_the_guest": {"neighbours": "14 W at a mean 2.92 Å", "Voronoi_volume_A3": 15.9}, "guest_to_neighbours_A": {"W": [2.77, 2.77, 2.77, 2.77, 2.77, 2.77, 2.77, 2.77, 3.15, 3.15, 3.15, 3.15, 3.15, 3.15]}, "guest_Voronoi_volume_A3": 16.1, "largest_move_of_the_host_A": 0.02, "guest_Bader_charge_e": -0.43}}], "at_the_boundary": [{"form": "in place of W, 1.4 Å from the plane", "such_places_per_nm2": 16.26, "r²SCAN": {"site_without_the_guest": {"neighbours": "13 W at a mean 2.91 Å", "Voronoi_volume_A3": 16.2}, "guest_to_neighbours_A": {"W": [2.7, 2.71, 2.73, 2.73, 2.77, 2.79, 2.82, 2.82, 3.09, 3.12, 3.13, 3.2, 3.2]}, "guest_Voronoi_volume_A3": 16.2, "largest_move_of_the_host_A": 0.07, "guest_Bader_charge_e": -0.47, "segregation_energy_eV": -0.51}}, {"form": "in place of W, on the plane (the roomiest site)", "such_places_per_nm2": 8.13, "r²SCAN": {"site_without_the_guest": {"neighbours": "14 W at a mean 2.96 Å", "Voronoi_volume_A3": 16.5}, "guest_to_neighbours_A": {"W": [2.76, 2.76, 2.76, 2.78, 2.8, 2.8, 2.8, 2.8, 3.15, 3.16, 3.16, 3.16, 3.24, 3.25]}, "guest_Voronoi_volume_A3": 16.5, "largest_move_of_the_host_A": 0.06, "guest_Bader_charge_e": -0.43, "segregation_energy_eV": -0.11}}, {"form": "in place of W, 2.6 Å from the plane (the tightest site)", "such_places_per_nm2": 16.26, "r²SCAN": {"site_without_the_guest": {"neighbours": "14 W at a mean 2.93 Å", "Voronoi_volume_A3": 15.9}, "guest_to_neighbours_A": {"W": [2.76, 2.76, 2.76, 2.77, 2.78, 2.78, 2.78, 2.79, 3.13, 3.13, 3.14, 3.14, 3.15, 3.24]}, "guest_Voronoi_volume_A3": 16.2, "largest_move_of_the_host_A": 0.03, "guest_Bader_charge_e": -0.44, "segregation_energy_eV": -0.01}}], "lowest_form": {"segregation_energy_eV": {"r²SCAN": -0.51, "PBEsol": -0.42, "RPBE": -0.44}, "agreement": "The methods agree on the sign. In r²SCAN, PBEsol and RPBE the boundary binds the guest. They span 0.09 eV, or 18% of the largest."}, "cohesion": {"method": "The cell is parted at the weakest cut that was found for the clean boundary (others may be as weak) by 13 Å of vacuum, with a dipole correction, and relaxed. The change in the work of separation is the guest's energy on the faces less that in its lowest form at the boundary (Rice and Wang's measure), so a positive one strengthens it and a negative one embrittles it. This is ideal brittle parting, with no plasticity, and it matters only as far as the guest gathers there. r²SCAN relaxed 2 of the potential's forms on the faces.", "lab_check": "This sort passed its lab check, of the sign of a guest's effect on cohesion in metals. Most of those measurements are loose, and the size of the change is unchecked.", "with_the_guest_in_its_lowest_form_on_or_just_under_either_face": {"form": "in place of W, in the outermost plane of a face", "r²SCAN": {"site_without_the_guest": {"neighbours": "8 W at a mean 2.82 Å"}, "guest_to_neighbours_A": {"W": [2.71, 2.75, 2.78, 2.78, 2.78, 3.04, 3.04, 3.23]}, "largest_move_of_the_host_A": 0.06, "guest_Bader_charge_e": -0.53, "change_in_work_function_eV": -0.03, "segregation_energy_eV": -2.86}, "change_in_work_of_separation_eV_per_guest": {"r²SCAN": -2.35, "PBEsol": -2.22, "RPBE": -2.22}, "at_this_coverage": {"r²SCAN": {"J_m2": -0.51, "percent_of_the_clean_work": -7.7}}, "agreement": "The methods agree on the sign. In r²SCAN, PBEsol and RPBE it lowers the work of separation of the boundary. They span 0.13 eV, or 6% of the largest."}, "with_the_guest_left_where_that_cut_finds_it": "the same form"}, "structure": {"about": "The lowest form at the boundary, relaxed in r²SCAN, in Å, from the guest outwards. The boundary is normal to z.", "cell": [[8.963, 0.0, 0.0], [4.482, 8.233, 0.0], [0.0, 0.0, 26.052]], "atoms": "Ge 0.00 0.00 0.00; W 0.00 -0.01 2.70; W 0.00 -0.92 -2.54; W 2.26 0.91 -1.24; W -2.26 0.91 -1.23; W 0.00 2.77 0.03; W 0.00 -2.79 0.03; W 2.25 -0.95 1.40; W -2.25 -0.95 1.40; W 0.00 1.81 -2.50; W 2.22 -1.84 -1.22; W -2.22 -1.84 -1.22; W 2.24 1.81 1.38; W -2.25 1.81 1.38; W 0.00 2.74 2.76; W 0.00 -2.76 2.78; W 2.24 0.00 -3.81; W -2.25 0.00 -3.81; W 2.24 3.64 -1.23; W -2.24 3.65 -1.23; W 0.00 -3.67 -2.53; W -4.48 -0.01 0.02; W 2.24 -3.69 1.41; W -2.24 -3.69 1.41; W 2.24 0.90 4.03; W -2.24 0.90 4.03; W 2.24 -1.85 4.02; W -2.24 -1.85 4.02; W 0.00 0.91 -5.12; W 2.24 2.75 -3.82; W -2.24 2.75 -3.82; W 2.24 -2.75 -3.82; W -2.25 -2.75 -3.82; W -4.48 -0.92 -2.53; W -4.48 -2.75 0.03; W 4.48 2.76 0.03; W -4.48 -0.02 2.75; W 0.00 -0.92 5.30; W 0.00 -1.83 -5.11; W 4.48 1.83 -2.53; W 0.00 1.82 5.31; W 2.24 3.64 4.03; W -2.24 3.64 4.03; W 4.48 2.72 2.76; W -4.48 -2.75 2.77; W 0.00 3.65 -5.10; W -4.48 -3.64 -2.52; W 0.00 -3.67 5.33; W 2.24 -0.92 -6.41; W -2.24 -0.92 -6.41; W 4.48 0.91 -5.11; W 2.24 -0.01 6.61; W -2.24 -0.01 6.61; W -4.48 -0.92 5.32; W 2.24 1.82 -6.41; W -2.24 1.82 -6.41; W -4.48 -1.84 -5.11; W 4.48 1.82 5.31; W 2.24 2.74 6.61; W -2.24 2.74 6.61; W 2.24 -2.75 6.61; W -2.24 -2.75 6.61; W 0.00 -0.02 -7.69; W 4.48 3.65 -5.11; W 2.24 -3.67 -6.41; W -2.24 -3.67 -6.41; W -4.48 -3.66 5.32; W 0.00 0.90 7.90; W 0.00 -1.84 7.90; W 0.00 2.73 -7.70; W 0.00 -2.76 -7.70; W 0.00 3.65 7.90; W -4.48 -0.01 -7.70; W 4.48 0.90 7.90; W -4.48 -1.84 7.91; W -2.24 0.91 -8.99; W 4.48 2.73 -7.70; W 2.24 0.91 -9.00; W -4.48 -2.76 -7.69; W 2.24 -1.83 -9.00; W -2.24 -1.83 -9.00; W 2.24 -0.93 9.20; W -2.24 -0.93 9.20; W 2.24 1.82 9.20; W -2.24 1.82 9.20; W 4.48 3.65 7.90; W 2.24 3.66 -9.00; W -2.24 3.66 -9.00; W 2.24 -3.67 9.20; W -2.24 -3.67 9.20; W 0.00 -0.92 -10.26; W 0.00 1.82 -10.26; W 0.00 -0.02 10.49; W 0.00 2.73 10.49; W 0.00 -2.76 10.49; W 0.00 -3.67 -10.26; W -4.48 -0.92 -10.26; W 4.48 1.82 -10.26; W -4.48 -0.02 10.49; W 4.48 2.73 10.49; W -4.48 -2.76 10.49; W -4.48 -3.67 -10.26; W 2.24 0.01 -11.63; W -2.24 0.01 -11.63; W 2.24 0.91 11.79; W -2.24 0.91 11.79; W 2.24 -1.83 11.79; W -2.24 -1.83 11.79; W 2.24 -2.73 -11.63; W -2.24 -2.73 -11.63; W 2.24 2.76 -11.63; W -2.24 2.76 -11.63; W 2.24 3.66 11.79; W -2.24 3.66 11.79; W 0.00 -0.92 -13.00; W 0.00 1.82 -13.00; W 0.00 -3.67 -13.00; W -4.48 -0.92 -13.00; W 4.48 1.82 -13.00; W -4.48 -3.67 -13.00"}, "run_times": ["relaxations with the learned potential PET-MAD, which propose the guest's sites, 3 runs (120 to 128 atoms): 68 to 200 s each on 16 vCPUs (Intel Xeon).", "r²SCAN relaxation, 13 runs (120 to 129 atoms): 110 to 1,172 s each on 8 vCPUs (AMD EPYC, AMD EPYC 9755, Intel Xeon).", "r²SCAN single point, with a search for lower electronic states, in the DFT code, 6 runs (120 to 128 atoms): 365 to 859 s each on 16 vCPUs (AMD EPYC, AMD EPYC 9755, Intel Xeon, Intel Xeon 6975P-C).", "PBEsol stresses of the perfect crystal, for its lattice, in the DFT code (1 atoms): 4 s on 16 vCPUs (AMD EPYC).", "PBEsol single point, with a search for lower electronic states, in the DFT code, 4 runs (120 to 128 atoms): 17 to 32 s each on one H100.", "PBEsol single point, with a search for lower electronic states, in the DFT code, 2 runs (120 to 128 atoms): 335 to 343 s each on 16 vCPUs (AMD EPYC, Intel Xeon).", "RPBE stresses of the perfect crystal, for its lattice, in the DFT code (1 atoms): 5 s on 16 vCPUs (AMD EPYC).", "RPBE single point, with a search for lower electronic states, in the DFT code, 4 runs (120 to 128 atoms): 15 to 29 s each on one H100.", "RPBE single point, with a search for lower electronic states, in the DFT code, 2 runs (120 to 128 atoms): 114 to 373 s each on 16 vCPUs (AMD EPYC).", "r²SCAN single point, with a search for lower electronic states, in the DFT code, 3 runs (120 to 121 atoms): 56 to 100 s each on one H100."]}